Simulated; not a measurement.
{"material": "Pnma ScAlO₃(100) on F-43m GaAs(110)", "family": "junctions of semiconductors and insulators", "design": {"substrate": "GaAs", "film": "ScAlO3", "fit": 1}, "method": "One abrupt interface between two stoichiometric slabs in vacuum, at 0 K, with the film strained to the substrate. Indices are on the axes of each space group's standard setting. Each crystal was relaxed beforehand in r²SCAN+rVV10 in VASP. The learned potential PET-MAD ranked its faces and endings, and with D3 chose the arrangement, and but for magnetic metals and some other magnets set the film's thinning and inner displacements and each slab's far face, which DFT holds as they are. r²SCAN+rVV10 in our DFT code (PAW, 480 eV, dipole correction) relaxed up to 6 Å on each side of the interface, and the same atoms of each slab alone, for up to three pairs of endings. The values are those of the pair with the highest work of separation less the cost of its two cuts, which is the potential's less what the bare slabs gain in DFT. Band edges are those of the unstrained bulk crystals in HSE06, plus any spin–orbit shift from r²SCAN in VASP, lined up by the atoms' potentials in each slab's middle, and followed to the interface along any field there.", "check_against_measurements": {"summary": "The valence offsets were compared with published measurements on 103 pairs, whatever face was measured, and the conduction offsets on 40, many of them derived from measured gaps. They were 0.91 and 0.93 eV off (root mean square). Half of the valence offsets were within 0.38 eV, but 19 missed by over 1 eV, and the worst by 3.9 eV. Sorted afterwards, those with a face that is said to be made neutral by a partly filled plane, or with a warning of a field, did no better than predicting no change, and those with a gap of over 6 eV were about 1.2 eV off. The work and the dipole are unchecked. About a fifth of the library was added after this comparison: most of its magnets, ordered alloys and semimetals, every crystal of over 24 atoms, and those with Pr, Nd or a noble gas.", "properties": {"valence offset": {"bar": "missed, with a mean error in a change of 0.92 eV, against a bar of 0.35 and 1.76 for predicting no change", "least_change_taken_as_resolved": "0.95 eV"}, "conduction offset": {"bar": "missed, with a mean error in a change of 0.70 eV, against a bar of 0.35 and 1.42 for predicting no change", "least_change_taken_as_resolved": "0.95 eV"}}}, "known_limit": "Our DFT code often warns that a k-mesh, which is shifted off Γ, lacks the crystal's symmetry. For 107 bulk crystals with that warning, the HSE06 gaps were within 0.1 eV of VASP's. Its effect on the slabs is untested.", "warnings": ["Nothing tests how far the two crystals would react in time, or whether this interface could be grown. Other faces, endings or oxygen contents can give very different values."], "substrate": {"formula": "GaAs", "space_group": "F-43m", "lattice_lengths_A": [5.65, 5.65, 5.65], "face": "(110)", "cells_in_the_ending": 1, "outer_planes_before_relaxing": "GaAs, GaAs at 2.0 Å", "on_the_relaxed_bare_face": "each element's outermost atom lies at a depth of 0.0 Å for As and 0.7 Å for Ga", "hse06_gap_eV": 1.31, "r2scan_rvv10_gap_without_spin_orbit_coupling_eV": 1.02, "spin_orbit_coupling_included": true, "bare_ionisation_energy_eV": 5.17, "bare_electron_affinity_eV": 3.86}, "film": {"formula": "ScAlO3", "space_group": "Pnma", "lattice_lengths_A": [5.224, 7.183, 4.926], "face": "(100)", "cells_in_the_ending": 1, "outer_planes_before_relaxing": "O₂, ScO at 0.7 Å, Al₂O at 1.1 Å, Sc at 1.4 Å", "on_the_relaxed_bare_face": "each element's outermost atom lies at a depth of 0.0 Å for O, 0.5 Å for Sc and 0.9 Å for Al", "note": "The lattice lengths are the unstrained crystal's, and the bare levels the strained film's.", "hse06_gap_eV": 6.54, "r2scan_rvv10_gap_without_spin_orbit_coupling_eV": 5.15, "spin_orbit_coupling_included": false, "bare_ionisation_energy_eV": 7.94, "bare_electron_affinity_eV": 1.41}, "fit": "2 cells of ScAlO₃(100) on 3 of GaAs(110), with [010] along [1-1-2], in 67.7 Å² and 212 atoms; the film is strained by −0.7% and −3.7% in the plane and +1.7% along its normal", "values": {"valence_offset_eV": -3.63, "conduction_offset_eV": 1.6, "work_of_separation_J_per_m2": 0.52, "shortest_distance_across_A": 2.0, "interface_dipole_eV": -0.86, "alignment": "straddling (type I), with the lower conduction edge in GaAs and the higher valence edge in GaAs"}, "standard_errors": {}, "definitions": {"valence_offset_eV": "The film's valence edge less the substrate's.", "conduction_offset_eV": "The film's conduction edge less the substrate's.", "work_of_separation_J_per_m2": "The energy to part the interface into two relaxed slabs, with the film still strained.", "shortest_distance_across_A": "The shortest distance between an atom of the substrate and one of the film.", "interface_dipole_eV": "How far joining raises the film's levels against the substrate's, from where a common vacuum level puts them."}, "search": ["the learned potential PET-MAD, with D3's dispersion, relaxed 32 placings, and has a work of separation of 0.56 J/m² for this one", "GaAs ends, before relaxing and in one cell of its face, in GaAs, GaAs at 2.0 Å", "ScAlO₃ ends, before relaxing and in one cell of its face, in O₂, ScO at 0.7 Å, Al₂O at 1.1 Å, Sc at 1.4 Å"], "other_endings": [], "bonding": "shortest distance across 2.00 Å (O–Ga, the film's atom first); contacts within 1.17 times their covalent radii and 0.7 Å of both atoms' shortest: O–Ga 3.0 per nm² at 2.00–2.08 Å, Sc–As 3.0 per nm² at 2.71–3.11 Å", "structure": {"cell_A": [[3.995, 5.65, 0.0], [-7.99, 5.65, 0.0], [0.0, 0.0, 56.0]], "symbols": "Ga As Ga As Ga As Ga As Ga As Ga As Ga As Ga As Ga As Ga As Ga As Ga As Ga As Ga As Ga As Ga As Ga As Ga As Ga As Ga As Ga As Ga As Ga As Ga As Ga As Ga As Ga As Ga As Ga As Ga As Ga As Ga As Ga As Ga As Ga As Ga As O O Sc O Al Al O Sc O O O O Sc O Al Al O Sc O O O O Sc O Al Al O Sc O O O O Sc O Al Al O Sc O O O O Sc O Al Al O Sc O O O O Sc O Al Al O Sc O O O O Sc O Al Al O Sc O O O O Sc O Al Al O Sc O O O O Sc O Al Al O Sc O O O O Sc O Al Al O Sc O O O O Sc O Al Al O Sc O O O O Sc O Al Al O Sc O O O O Sc O Al Al O Sc O O O O Sc O Al Al O Sc O O", "substrate_atoms": 72, "positions_from_the_learned_potential_A": [[-2.0, 8.07, 7.7], [-4.0, 6.88, 7.03], [-4.0, 5.66, 9.18], [-6.0, 4.25, 9.28], [-2.0, 8.46, 11.28], [-4.0, 7.04, 11.25], [-3.99, 5.65, 13.26], [-5.99, 4.24, 13.26], [-2.0, 8.47, 15.26], [-3.99, 7.06, 15.26], [-3.99, 5.65, 17.26], [-5.99, 4.24, 17.26], [-2.0, 8.47, 19.26], [-3.99, 7.06, 19.26], [-3.99, 5.65, 21.25], [-5.99, 4.24, 21.25], [-2.0, 8.47, 23.25], [-3.99, 7.06, 23.25], [-3.99, 5.63, 25.26], [-1.98, 9.85, 25.26], [-1.96, 8.4, 27.27], [-3.96, 7.03, 27.27], [-4.04, 5.61, 29.28], [-6.05, 4.34, 29.09], [-6.0, 8.07, 7.7], [-0.01, 1.23, 7.03], [-0.0, 0.01, 9.18], [1.99, 4.25, 9.28], [-5.99, 8.46, 11.28], [-0.0, 1.39, 11.25], [-7.99, 5.65, 13.26], [2.0, 4.24, 13.26], [2.0, 2.82, 15.26], [0.0, 1.41, 15.26], [0.0, 0.0, 17.26], [2.0, 4.24, 17.26], [2.0, 2.82, 19.26], [0.0, 1.41, 19.26], [-7.99, 5.65, 21.25], [2.0, 4.24, 21.25], [2.0, 2.82, 23.25], [0.0, 1.41, 23.25], [-7.98, 5.65, 25.21], [2.0, 4.28, 25.18], [-5.89, 8.47, 27.12], [-0.05, 1.63, 27.07], [-4.04, 11.09, 28.5], [2.26, 3.96, 29.2], [-2.0, 2.42, 7.7], [-0.01, 6.88, 7.03], [-0.0, 5.66, 9.18], [-2.0, 4.25, 9.28], [-2.0, 2.81, 11.28], [-0.0, 7.04, 11.25], [0.0, 5.65, 13.26], [-2.0, 4.24, 13.26], [-2.0, 2.82, 15.26], [0.0, 7.06, 15.26], [0.0, 5.65, 17.26], [-2.0, 4.24, 17.26], [-2.0, 2.82, 19.26], [0.0, 7.06, 19.26], [0.0, 5.65, 21.25], [-2.0, 4.24, 21.25], [-2.0, 2.82, 23.25], [0.0, 7.06, 23.25], [-0.02, 5.68, 25.33], [-2.01, 4.23, 25.26], [-2.16, 2.89, 27.32], [-0.0, 6.94, 27.47], [0.18, 5.14, 29.4], [-2.15, 4.07, 29.45], [-2.12, 3.6, 48.97], [0.08, 6.7, 48.96], [-0.49, 4.78, 48.4], [-0.82, 0.77, 48.48], [2.76, 4.73, 48.01], [0.64, 1.73, 48.02], [-2.13, 5.93, 48.09], [-2.38, 1.88, 47.9], [-0.37, 3.06, 47.1], [1.16, 5.23, 47.1], [-2.87, 3.87, 46.42], [-0.43, 7.32, 46.42], [1.49, 3.37, 45.87], [-1.9, 1.53, 45.73], [0.63, 6.13, 45.47], [-1.39, 3.27, 45.47], [-0.86, 5.04, 45.29], [-4.32, 3.25, 45.04], [0.09, 2.76, 44.43], [1.61, 4.9, 44.43], [-2.38, 3.49, 43.83], [0.09, 6.98, 43.83], [-0.32, 4.66, 43.21], [-0.87, 0.81, 43.04], [2.6, 4.71, 42.81], [0.6, 1.88, 42.81], [-1.91, 5.78, 42.59], [-2.46, 1.94, 42.41], [-0.41, 3.1, 41.79], [1.12, 5.26, 41.79], [-2.88, 3.85, 41.18], [-0.4, 7.34, 41.18], [1.53, 3.35, 40.56], [-1.91, 1.55, 40.39], [0.61, 6.12, 40.16], [-1.39, 3.3, 40.16], [-0.87, 5.05, 39.93], [-4.31, 3.24, 39.75], [0.09, 2.74, 39.14], [1.61, 4.91, 39.14], [-2.38, 3.49, 38.52], [0.09, 6.98, 38.52], [-0.32, 4.66, 37.9], [-0.87, 0.81, 37.73], [2.6, 4.71, 37.5], [0.6, 1.88, 37.5], [-1.91, 5.78, 37.27], [-2.46, 1.94, 37.1], [-0.41, 3.1, 36.48], [1.12, 5.26, 36.48], [-2.87, 3.85, 35.86], [-0.39, 7.35, 35.88], [1.54, 3.35, 35.28], [-1.91, 1.54, 35.04], [0.59, 6.13, 34.84], [-1.38, 3.3, 34.87], [-0.87, 5.05, 34.62], [-4.29, 3.24, 34.45], [0.1, 2.67, 33.93], [1.59, 4.92, 33.82], [-2.35, 3.54, 33.18], [0.1, 7.05, 33.23], [-0.4, 4.66, 32.57], [-0.75, 0.68, 32.17], [2.44, 4.7, 32.23], [0.61, 1.98, 32.33], [-1.88, 5.81, 31.93], [-2.28, 1.99, 31.77], [-0.5, 3.0, 31.39], [0.94, 5.62, 31.21], [-6.11, 6.43, 48.97], [-3.92, 9.52, 48.96], [-4.48, 7.6, 48.4], [-4.82, 3.6, 48.48], [-1.23, 7.55, 48.01], [-3.36, 4.55, 48.02], [1.87, 3.11, 48.09], [-6.37, 4.7, 47.9], [-4.37, 5.89, 47.1], [-2.83, 8.06, 47.1], [-6.87, 6.7, 46.42], [-4.43, 10.15, 46.42], [-2.5, 6.2, 45.87], [-5.89, 4.36, 45.73], [-3.37, 8.95, 45.47], [-5.39, 6.1, 45.47], [-4.86, 7.86, 45.29], [-0.32, 0.42, 45.04], [-3.91, 5.58, 44.43], [-2.39, 7.73, 44.43], [-6.37, 6.32, 43.83], [-3.9, 9.81, 43.83], [-4.31, 7.48, 43.21], [-4.87, 3.63, 43.04], [-1.39, 7.53, 42.81], [-3.39, 4.71, 42.81], [2.08, 2.96, 42.59], [-6.46, 4.76, 42.41], [-4.4, 5.92, 41.79], [-2.88, 8.09, 41.79], [-6.87, 6.67, 41.18], [-4.4, 10.16, 41.18], [-2.46, 6.17, 40.56], [-5.91, 4.37, 40.39], [-3.39, 8.95, 40.16], [-5.39, 6.12, 40.16], [-4.87, 7.87, 39.93], [-0.32, 0.42, 39.75], [-3.9, 5.57, 39.14], [-2.38, 7.73, 39.14], [-6.37, 6.32, 38.52], [-3.9, 9.81, 38.52], [-4.31, 7.48, 37.9], [-4.87, 3.63, 37.73], [-1.39, 7.53, 37.5], [-3.39, 4.71, 37.5], [2.08, 2.96, 37.27], [-6.46, 4.76, 37.1], [-4.4, 5.92, 36.48], [-2.88, 8.09, 36.48], [-6.87, 6.66, 35.85], [-4.42, 10.16, 35.84], [-2.47, 6.17, 35.29], [-5.93, 4.39, 35.03], [-3.4, 8.94, 34.85], [-5.39, 6.13, 34.83], [-4.87, 7.87, 34.59], [-0.3, 0.39, 34.43], [-3.9, 5.57, 33.84], [-2.33, 7.75, 33.93], [-6.38, 6.3, 33.12], [-3.96, 9.82, 33.17], [-4.37, 7.57, 32.5], [-4.66, 3.53, 32.24], [-1.49, 7.49, 32.35], [-3.36, 4.85, 32.26], [2.04, 2.98, 31.95], [-6.34, 4.54, 31.78], [-4.47, 5.88, 31.18], [-2.84, 8.23, 31.42]], "relaxed_positions_A": [[-2.0, 8.07, 7.7], [-4.0, 6.88, 7.03], [-4.0, 5.66, 9.18], [-6.0, 4.25, 9.28], [-2.0, 8.46, 11.28], [-4.0, 7.04, 11.25], [-3.99, 5.65, 13.26], [-5.99, 4.24, 13.26], [-2.0, 8.47, 15.26], [-3.99, 7.06, 15.26], [-3.99, 5.65, 17.26], [-5.99, 4.24, 17.26], [-2.0, 8.47, 19.26], [-3.99, 7.06, 19.26], [-3.99, 5.65, 21.25], [-5.99, 4.24, 21.25], [-2.0, 8.47, 23.25], [-3.99, 7.06, 23.25], [-3.99, 5.63, 25.24], [-1.99, 9.86, 25.26], [-1.96, 8.4, 27.25], [-3.95, 7.03, 27.25], [-4.06, 5.6, 29.26], [-6.08, 4.34, 29.08], [-6.0, 8.07, 7.7], [-0.01, 1.23, 7.03], [-0.0, 0.01, 9.18], [1.99, 4.25, 9.28], [-5.99, 8.46, 11.28], [-0.0, 1.39, 11.25], [-7.99, 5.65, 13.26], [2.0, 4.24, 13.26], [2.0, 2.82, 15.26], [0.0, 1.41, 15.26], [0.0, 0.0, 17.26], [2.0, 4.24, 17.26], [2.0, 2.82, 19.26], [0.0, 1.41, 19.26], [-7.99, 5.65, 21.25], [2.0, 4.24, 21.25], [2.0, 2.82, 23.25], [0.0, 1.41, 23.25], [-7.98, 5.65, 25.21], [1.99, 4.28, 25.19], [-5.88, 8.46, 27.09], [-0.05, 1.64, 27.07], [-4.08, 11.09, 28.5], [2.24, 3.94, 29.2], [-2.0, 2.42, 7.7], [-0.01, 6.88, 7.03], [-0.0, 5.66, 9.18], [-2.0, 4.25, 9.28], [-2.0, 2.81, 11.28], [-0.0, 7.04, 11.25], [0.0, 5.65, 13.26], [-2.0, 4.24, 13.26], [-2.0, 2.82, 15.26], [0.0, 7.06, 15.26], [0.0, 5.65, 17.26], [-2.0, 4.24, 17.26], [-2.0, 2.82, 19.26], [0.0, 7.06, 19.26], [0.0, 5.65, 21.25], [-2.0, 4.24, 21.25], [-2.0, 2.82, 23.25], [0.0, 7.06, 23.25], [-0.03, 5.68, 25.32], [-2.02, 4.23, 25.26], [-2.16, 2.88, 27.3], [-0.01, 6.92, 27.47], [0.16, 5.12, 29.39], [-2.16, 4.07, 29.44], [-2.1, 3.6, 48.99], [0.09, 6.69, 48.99], [-0.48, 4.77, 48.42], [-0.81, 0.77, 48.5], [2.77, 4.72, 48.04], [0.65, 1.72, 48.04], [-2.12, 5.93, 48.11], [-2.37, 1.87, 47.92], [-0.36, 3.06, 47.12], [1.17, 5.23, 47.12], [-2.86, 3.86, 46.44], [-0.42, 7.32, 46.44], [1.5, 3.37, 45.89], [-1.89, 1.53, 45.75], [0.64, 6.12, 45.49], [-1.38, 3.26, 45.49], [-0.85, 5.03, 45.31], [-4.31, 3.24, 45.06], [0.1, 2.75, 44.45], [1.62, 4.9, 44.45], [-2.37, 3.49, 43.85], [0.1, 6.97, 43.85], [-0.31, 4.65, 43.24], [-0.86, 0.8, 43.06], [2.61, 4.7, 42.84], [0.61, 1.88, 42.84], [-1.9, 5.78, 42.61], [-2.45, 1.93, 42.43], [-0.39, 3.09, 41.81], [1.13, 5.25, 41.81], [-2.87, 3.84, 41.2], [-0.39, 7.33, 41.2], [1.54, 3.34, 40.58], [-1.9, 1.54, 40.41], [0.62, 6.11, 40.18], [-1.38, 3.29, 40.18], [-0.86, 5.04, 39.95], [-4.3, 3.24, 39.78], [0.1, 2.74, 39.16], [1.63, 4.9, 39.16], [-2.37, 3.49, 38.54], [0.1, 6.97, 38.54], [-0.31, 4.65, 37.92], [-0.86, 0.8, 37.75], [2.61, 4.7, 37.52], [0.61, 1.88, 37.52], [-1.9, 5.78, 37.29], [-2.45, 1.93, 37.12], [-0.39, 3.09, 36.5], [1.13, 5.25, 36.5], [-2.86, 3.84, 35.88], [-0.38, 7.34, 35.91], [1.55, 3.35, 35.29], [-1.9, 1.53, 35.08], [0.6, 6.13, 34.86], [-1.37, 3.29, 34.88], [-0.86, 5.04, 34.64], [-4.28, 3.23, 34.46], [0.11, 2.67, 33.95], [1.6, 4.92, 33.85], [-2.34, 3.53, 33.21], [0.11, 7.04, 33.26], [-0.38, 4.67, 32.58], [-0.74, 0.69, 32.22], [2.44, 4.71, 32.24], [0.62, 1.99, 32.35], [-1.87, 5.8, 31.95], [-2.28, 2.0, 31.76], [-0.5, 3.0, 31.42], [0.97, 5.62, 31.24], [-6.1, 6.42, 48.99], [-3.91, 9.52, 48.99], [-4.47, 7.59, 48.42], [-4.81, 3.59, 48.5], [-1.22, 7.55, 48.04], [-3.35, 4.54, 48.04], [1.88, 3.1, 48.11], [-6.36, 4.69, 47.92], [-4.36, 5.88, 47.12], [-2.82, 8.05, 47.12], [-6.86, 6.69, 46.44], [-4.42, 10.14, 46.44], [-2.49, 6.19, 45.89], [-5.88, 4.35, 45.75], [-3.36, 8.95, 45.49], [-5.38, 6.09, 45.49], [-4.85, 7.86, 45.31], [-0.31, 0.41, 45.06], [-3.9, 5.58, 44.45], [-2.38, 7.72, 44.45], [-6.36, 6.31, 43.85], [-3.89, 9.8, 43.85], [-4.3, 7.48, 43.24], [-4.86, 3.63, 43.06], [-1.38, 7.53, 42.84], [-3.38, 4.7, 42.84], [2.09, 2.95, 42.61], [-6.45, 4.76, 42.43], [-4.39, 5.92, 41.81], [-2.87, 8.08, 41.81], [-6.86, 6.67, 41.2], [-4.39, 10.15, 41.2], [-2.45, 6.17, 40.58], [-5.9, 4.36, 40.41], [-3.38, 8.94, 40.18], [-5.38, 6.11, 40.18], [-4.86, 7.86, 39.95], [-0.31, 0.41, 39.78], [-3.89, 5.56, 39.16], [-2.37, 7.72, 39.16], [-6.36, 6.31, 38.54], [-3.89, 9.8, 38.54], [-4.3, 7.48, 37.92], [-4.86, 3.63, 37.75], [-1.38, 7.53, 37.52], [-3.38, 4.7, 37.52], [2.09, 2.95, 37.29], [-6.45, 4.76, 37.12], [-4.39, 5.92, 36.5], [-2.87, 8.08, 36.5], [-6.86, 6.65, 35.88], [-4.4, 10.15, 35.87], [-2.46, 6.17, 35.3], [-5.91, 4.38, 35.05], [-3.39, 8.94, 34.86], [-5.38, 6.13, 34.83], [-4.86, 7.86, 34.61], [-0.29, 0.38, 34.43], [-3.9, 5.56, 33.86], [-2.31, 7.74, 33.96], [-6.37, 6.3, 33.15], [-3.95, 9.82, 33.19], [-4.37, 7.55, 32.5], [-4.65, 3.52, 32.26], [-1.49, 7.48, 32.37], [-3.36, 4.85, 32.27], [2.04, 2.99, 31.97], [-6.33, 4.53, 31.77], [-4.47, 5.87, 31.2], [-2.83, 8.22, 31.45]], "largest_force_eV_per_A": 0.057}, "run_times": ["structure search with the learned potential PET-MAD and D3 (212 atoms): 300 s on 16 vCPUs (Intel Xeon).", "r²SCAN+rVV10 potentials and edges of a bulk crystal in our DFT code, 2 runs (2 to 20 atoms): 5 to 9 s each on 16 vCPUs (AMD EPYC, Intel Xeon).", "HSE06 band edges of a bulk crystal in our DFT code, 2 runs (2 to 20 atoms): 11 s each on 16 vCPUs (AMD EPYC, Intel Xeon).", "r²SCAN+rVV10 relaxation of a slab in our DFT code, 3 runs (72 to 212 atoms): 27 to 542 s each on 16 vCPUs (AMD EPYC).", "r²SCAN+rVV10 single point of a slab in our DFT code, 3 runs (72 to 212 atoms): 53 to 215 s each on 16 vCPUs (AMD EPYC, Intel Xeon)."]}